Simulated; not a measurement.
{"formula": "Y3CmV4O16", "space_group": "C222", "property": "magnetic ground state among collinear orders", "method": {"name": "r²SCAN", "program": "dft", "known_error": "On compounds of Ce, Yb and the actinides in our tests, it told rightly whether a magnet has a net moment or is an antiferromagnet in 29 of 41, and gave moments to 30 of 43 that have no magnetic order."}, "notes": ["The moments are spins alone, and a site's is that within a sphere whose radius is about 0.4 of its atom's shortest bond.", "The values with spin–orbit coupling rest on a further run, with no atom moved and the spins started along c. All the others leave it out.", "Nearly all the compounds of Cm from which the hull is built are copies of like elements' compounds, so a missing competing phase is likelier than usual.", "The gap in r²SCAN is typically 20 to 30% too narrow, by our tests.", "With spin–orbit coupling a gap in r²SCAN is usually too narrow, so it needn't be nearer the real one than the gap without."], "caution": "Some of these results are doubtful; see the notes after them.", "structure": {"cell": {"a": 6.316, "b": 10.136, "c": 10.149}, "sites": [["Y", "2a", 0, 0, 0], ["Y", "4k", 0.25, 0.25, 0.2475], ["Cm", "2c", 0.5, 0, 0.5], ["V", "2b", 0, 0.5, 0], ["V", "2d", 0, 0, 0.5], ["V", "4k", 0.25, 0.25, 0.755], ["O", "8l", 0.0758, 0.3401, 0.6634], ["O", "8l", 0.0762, 0.1578, 0.8453], ["O", "8l", 0.1691, 0.0931, 0.4071], ["O", "8l", 0.1728, 0.4084, 0.0917]], "relaxed_in": "r²SCAN", "starting_structure": "a guess, made by putting other elements into another crystal's structure, with its cell estimated from like compounds, by learned potentials and a fit to DFT's volumes"}, "values": {"magnetic_order": "ferromagnetic", "kind_of_order_is_decided_in_this_method": false, "net_moment_μB_per_formula_unit": 7.0, "magnetisation_T": 0.25, "site_moments_μB": {"Cm": 6.42}, "with_spin_orbit": {"sizes_of_spin_moments_μB": {"Cm": 6.23}, "net_spin_moment_μB_per_formula_unit": 6.83}, "without_it_on_the_same_k_points": {"sizes_of_spin_moments_μB": {"Cm": 6.42}, "net_spin_moment_μB_per_formula_unit": 7.0}, "list_of_orders": [{"order": "spins opposed in half of the Cm–Cm pairs at 5.97 Å and none at 10.15 Å", "energy_meV_per_magnetic_atom": -0.1}, {"order": "spins opposed in half of the Cm–Cm pairs at 5.97 Å and all at 10.15 Å", "energy_meV_per_magnetic_atom": -0.1}, {"order": "spins opposed in none of the Cm–Cm pairs at 5.97 Å and all at 10.15 Å", "energy_meV_per_magnetic_atom": 0.0}, {"order": "parallel spins", "energy_meV_per_magnetic_atom": 0}, {"order": "spins opposed in all of the Cm–Cm pairs at 5.97 Å and all at 10.15 Å", "energy_meV_per_magnetic_atom": 0.0}]}, "ground_state": {"method": "r²SCAN", "program": "dft", "energy_above_hull_meV_per_atom": 2}, "notes_on_the_results": {"notes": ["By their coarse meshes of k-points, the list's energies can be several meV off.", "The lowest orders that were compared lie within 1 meV per magnetic atom of each other, so in this method the crystal would order only below about 10 K, if at all, unless other pairs of spins couple more strongly.", "The magnetic order is undecided, since the lowest states are too close to rank with confidence. One of them has opposed spins and no net moment, and the values are for another.", "No state is clearly lower than this one, of those found from six collinear starts. The list's distances and energies, per Cm, are from rougher runs with fewer k-points, on the structure relaxed from parallel spins. With the full k-points, and relaxed only where that promised a gain, the best other state lies 0.1 meV per Cm lower. That is so slight that parallel spins are shown by convention. The gap depends on the order: in r²SCAN and on the same k-points, another state, with opposed spins and no net moment, has a gap that is 0.09 eV wider. The list leaves out further states, from 0.0 up."]}}